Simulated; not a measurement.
{"formula": "FrLiMnS2", "space_group": "I-4m2", "property": "magnetic ground state among collinear orders", "method": {"name": "r²SCAN+rVV10", "program": "dft", "known_error": "On insulators without a U in our tests, it told rightly whether a magnet has a net moment or is an antiferromagnet in 124 of 135, missed measured ordered moments by 0.4 μB on average, and gave an order to 9 of 22 that really have none."}, "notes": ["The moments are spins alone, and a site's is that within a sphere whose radius is about 0.4 of its atom's shortest bond.", "The values with spin–orbit coupling rest on a further run, with no atom moved and the spins started along c. All the others leave it out.", "Nearly all the compounds of Fr from which the hull is built are copies of like elements' compounds, so a missing competing phase is likelier than usual.", "Without a U, the gap in r²SCAN+rVV10 of a compound with moments on an open d shell can be several times too narrow."], "caution": "Some of these results are doubtful; see the notes after them.", "structure": {"cell": {"a": 4.132, "c": 14.142}, "sites": [["Fr", "2a", 0, 0, 0], ["Li", "2c", 0, 0.5, 0.25], ["Mn", "2d", 0, 0.5, 0.75], ["S", "4e", 0, 0, 0.3394]], "relaxed_in": "r²SCAN+rVV10", "starting_structure": "a guess, made by putting other elements into another crystal's structure, with its cell estimated from like compounds, by learned potentials and a fit to DFT's volumes"}, "values": {"magnetic_order": "antiferromagnetic", "kind_of_order_is_decided_in_this_method": true, "net_moment_μB_per_formula_unit": 0.0, "site_moments_μB": {"Mn": [4.09, -4.09]}, "with_spin_orbit": {"sizes_of_spin_moments_μB": {"Mn": 4.09}}, "without_it_on_the_same_k_points": {"sizes_of_spin_moments_μB": {"Mn": 4.09}}, "list_of_orders": [{"order": "the ground state's order (spins opposed in all of the Mn–Mn pairs at 4.16 Å and half at 7.66 Å)", "energy_meV_per_magnetic_atom": -123}, {"order": "spins opposed in half of the Mn–Mn pairs at 4.16 Å and half at 7.66 Å", "energy_meV_per_magnetic_atom": -63}, {"order": "spins opposed in none of the Mn–Mn pairs at 4.16 Å and all at 7.66 Å", "energy_meV_per_magnetic_atom": -2.0}, {"order": "parallel spins", "energy_meV_per_magnetic_atom": 0}]}, "ground_state": {"method": "r²SCAN+rVV10", "program": "dft", "energy_above_hull_meV_per_atom": 0}, "notes_on_the_results": {"notes": ["By their coarse meshes of k-points, the list's energies can be several meV off.", "Spins are opposed in all of the Mn–Mn pairs at 4.13 Å and in none at 5.84 Å. The spins form alternating (110) layers, 2.9 Å apart.", "This is the lowest state found from four collinear starts. The list's distances and energies, per Mn, are from rougher runs with fewer k-points, on the structure relaxed from parallel spins. With the two compared states relaxed and with the full k-points, this state lies 130 meV per Mn below parallel spins."]}}